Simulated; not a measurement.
{"formula": "ZrIrIn", "space_group": "P-62m", "property": "plasma frequency and Fermi velocity", "method": {"name": "r²SCAN", "program": "The DFT code and BoltzTraP2 26.3.1", "known_error": "In our tests on 28 metals, its plasma frequencies missed the measured ones by 13% in the median and were mostly too high, most of all in the magnets Fe and FeSn, at 1.7 and 2.6 times the measured."}, "notes": ["BoltzTraP2 interpolated the bands from 285 irreducible k-points. The sums over the Fermi surface are at 300 K, without spin–orbit coupling. The plasma frequency is Drude's, unscreened. All electrons are taken to have one mean free path λ, which isn't calculated. Correlations that make electrons heavier are left out.", "These are the figures of the magnetic order that is given, and can change much with that order."], "caution": "The crystal's structure or ground state is in some doubt; see the notes after the results.", "structure": {"cell": {"a": 7.683, "c": 3.324}, "sites": [["Zr", "3f", 0.3903, 0, 0], ["Ir", "1a", 0, 0, 0], ["Ir", "2d", "1/3", "2/3", 0.5], ["In", "3g", 0.7216, 0, 0.5]], "relaxed_in": "r²SCAN", "starting_structure": "a guess, made by putting other elements into a known structure and scaling its cell"}, "values": {"plasma_frequency_eV": 1.87, "rms_fermi_velocity_1e5_m_per_s": 2.97, "resistivity_times_mean_free_path_1e-16_ohm_m2": 45.5, "lowest_plasma_frequency_eV": 1.78, "highest_plasma_frequency_eV": 2.02, "resistivity_times_mean_free_path_along_best_axis_1e-16_ohm_m2": 40.0, "resistivity_times_mean_free_path_along_worst_axis_1e-16_ohm_m2": 48.8, "spin_polarisation_of_current_percent": 15}, "ground_state": {"method": "r²SCAN", "program": "dft", "energy_above_hull_meV_per_atom": 4, "magnetic_order": "ferromagnetic", "kind_of_order_is_decided_in_this_method": false}, "notes_on_the_results": {"notes": ["The plasma frequency is 1.78 eV in the ab plane and 2.02 along c, with a root mean square of 1.87.", "The resistivity times λ is 48.8 × 10⁻¹⁶ Ω m² in the ab plane and 40.0 along c, with a harmonic mean of 45.5.", "The mean plasma frequency is 1.41 eV for the majority spin and 1.22 eV for the minority spin, which add in squares. In these sums the two spins have 0.18 and 0.11 states per eV and atom, with root-mean-square velocities of 2.87 and 3.11 × 10⁵ m/s. With one relaxation time, the current's spin polarisation is 15%, in favour of the majority spin.", "The remaining notes are on the crystal's structure and ground state.", "The crystal's relaxation moved far from the starting structure.", "The magnetic order is undecided, since the lowest states are too close to rank with confidence. DFT often gives a metal weak moments that the real one lacks, so this one's may not be real.", "Spin–orbit coupling takes the ground state's density of states at the Fermi level from 0.29 to 0.22 per eV per atom."]}, "run_times": {"this_property": ["r²SCAN single point with band energies, 5 runs (9 atoms, 720 k-points, spin-polarised): from 30 s to 92 s (both of those: bands at 320 k-points) on 16 vCPUs, summing to 4.2 min.", "BoltzTraP2, band interpolation and Boltzmann transport, 3 runs (9 atoms, 14 bands): from 5 s (56 irreducible k-points) to 7 s (285 irreducible k-points) on 4 vCPUs (Intel Xeon), summing to 17 s.", "Together these used 68 vCPU-minutes."]}}